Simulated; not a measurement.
{"reaction": "Rh(MeCp) + N2H4 → Rh(MeCp)(NH2)2", "what": "Oxidative addition in the gas: the metal inserts into the N–NH2 bond of N2H4.", "abbreviations": {"MeCp": "methylcyclopentadienyl, C6H7"}, "about": "One reaction of two uncharged molecules in the gas. The first is a precursor for atomic layer or chemical vapour deposition, a fragment of one or the product of its earlier exchanges, and the other a co-reactant, etchant, by-product or radical that it may meet. Such reactions run where doses overlap, and are only analogues of those on a surface. The reaction was listed by rule, so the same pair may react faster in another way, and its molecules may never have been made. Each is taken as a monomer, though some, such as BH3 and many of Al's, dimerise. Formulas show which atoms are joined, and no multiple bonds.", "method": {"program": "PySCF 2.15.1, in Gaussian basis sets with density fitting. Elements beyond Kr have scalar-relativistic core potentials, and lighter ones no relativity.", "search": "The learned potential OrbMol-v2 searched each molecule's shapes, conformers and spins. It sought the path from random guesses with the bonds half made, and by drawing the free molecules together, and followed each saddle down on both sides. Isomers of one complex are taken to interconvert freely.", "structures": "The lowest few forms of each molecule and the lowest path's saddles were relaxed in ωB97X-D3(BJ), in def2-TZVP with def2-SVP on C and H. So were that path's intermediates, and the reactants' complex and the deepest one where the potential binds them by over 34 kJ/mol, in one whole spin. That functional also gave the harmonic vibrations (by finite differences), the dipoles, the Mayer bond orders and the Hirshfeld charges, whose free atoms are spherical, spin-restricted Hartree–Fock ones.", "energies": "Single points on those structures in def2-TZVPD, with no counterpoise correction. ωB97M-V is the main method, and each molecule has the spin that is lowest in it. Open shells are unrestricted, and so is a singlet saddle, pair's complex or molecule with a partly filled d shell, where ωB97X-D3(BJ) finds that lower. Those states were tested for stability only in that functional, from which the others start. The d⁰ molecules of Cr, Ru and Os were tested too, unless a doubt says otherwise, but are taken as open shells only where all four functionals prefer that by 8 kJ/mol or more, since exact exchange favours it. Other singlet molecules are restricted and untested. r²SCAN has no exact exchange, and usually puts barriers too low. Spin–orbit coupling is left out, but for the levels of free O, OH and halogen atoms, which are from separate first-order PBE0 runs in our DFT code.", "CCSD(T)": "On restricted Hartree–Fock orbitals with a frozen core, in def2-TZVPP, plus MP2's change on going to def2-QZVPP. It isn't extrapolated to a complete basis. Transition metals' outer s and p shells, and the d shells of Ga to Br and In to I, are correlated in these valence bases with no counterpoise correction, which overbinds their saddles and complexes (by up to 26 kJ/mol, or 39%, in a few tests in MP2).", "thermal_terms": "Ideal gases at 1 bar, of rigid rotors with unscaled harmonic vibrations, each in one conformer. The entropy of modes under about 100 cm⁻¹ is damped by Grimme's formula. All the methods share these terms."}, "known_errors": ["Against measurements on small molecules, ωB97M-V missed three of our five marks. Its reaction enthalpies are off by 7 kJ/mol on average (8%) in 27 cases with no transition metal, which passed, and by 20 (24%) in 14 with one, which missed. Its 16 rates of abstraction are off threefold on average, which passed. Its 12 other rates are off twentyfold, and their changes between like cases by 106%, which missed. The worst are its only two of transition metals: Ti(NMe2)4 with NH3 is ten million times too slow, for no known reason, and Fe(CO)4 with H2, which changes spin, 20,000 times too fast. Its 20 activation energies are off by 7 kJ/mol (42%), which missed. In that order CCSD(T), which lacks that Ti case, is off by 6%, 16%, elevenfold, eightfold and 21%. Four more cases have no calculated rate. Nearly all the rates are of silanes and germanes, and none is of Mo, W, Ru, Rh or Ir, nor of an exchange between centres, a silylation, an addition to an oxo or a transfer of O.", "In 47 random cases with a rate, most of them small, a separate search from other random starts gave one over ten times higher in 1 (2%), by 300,000 times, and over ten times lower in 2.", "DFT refines only the potential's lowest saddle for a stage, unless that fails. "], "molecules": {"Rh(MeCp)": {"spin": "triplet", "other_spins_over_it_kJ_mol": {"singlet, as one determinant that mixes spins (⟨S²⟩ is 1.00 in ωB97M-V), so the pure spin's gap can be twice this": {"ωB97M-V": 26.9, "PW6B95-D3(BJ)": 24.5, "PBE0-D3(BJ)": 25.5, "r²SCAN-D4": 23.5}}, "charges_e": ["Rh +0.23"], "dipole_D": 1.52, "symmetry_number": 1}, "N2H4": {"spin": "singlet", "reacting_bonds": ["N–N 1.42 Å, order 1.08"], "charges_e": ["N -0.23"], "dipole_D": 2.04, "symmetry_number": 2}, "Rh(MeCp)(NH2)2": {"spin": "singlet", "reacting_bonds": ["Rh–N 1.95 Å, order 0.88", "Rh–N 1.93 Å, order 0.90"], "charges_e": ["Rh +0.43"], "dipole_D": 3.29, "symmetry_number": 1}}, "the_parted_bond_in_the_product": "N–N 2.65 Å, order 0.04", "reaction_enthalpy_at_298_K_kJ_mol": {"ωB97M-V": -233.8, "PW6B95-D3(BJ)": -247.0, "PBE0-D3(BJ)": -253.3, "r²SCAN-D4": -318.2, "CCSD(T)": -294.5, "range": "84.4 kJ/mol, 31% of their mean size", "signs": "agree"}, "of_which_zero_point_kJ_mol": -1.0, "reaction_entropy_at_298_K_J_mol_K": -168.8, "ωB97M-V_reaction_free_energy_at_1_bar_kJ_mol": {"100 °C": -170.4, "200 °C": -153.3, "300 °C": -136.5, "400 °C": -120.0}, "doubts": ["A single product has to lose its energy in collisions, so at a reactor's low pressure the rate can be far lower, or the product may fall apart in another way.", "Some of these results are doubtful; see the notes after them."], "notes_on_the_results": {"doubts": ["The rate is the triplet path's, which the products in their lowest spins can reach only by a change of spin. That crossing wasn't calculated, and can make it far slower, unless they can first form in that spin at little cost."]}, "run_times": ["search over shapes, conformers and spins, with the learned potential OrbMol-v2, 3 runs (6 to 20 atoms): 16 to 202 s each on 4 vCPUs (AMD EPYC).", "ωB97X-D3(BJ) relaxations and vibrations, and single points in four functionals, in PySCF, 2 runs (14 to 20 atoms): 1,414 to 3,816 s each on 8 vCPUs (AMD EPYC).", "ωB97X-D3(BJ) relaxations and vibrations, and single points in four functionals, in PySCF (6 atoms): 35 s on 4 vCPUs (AMD EPYC).", "search for a reaction's path, with the learned potential OrbMol-v2, 4 runs (20 atoms): 577 to 747 s each on 16 vCPUs (AMD EPYC, Intel Xeon).", "ωB97X-D3(BJ) single points along a path, in PySCF (20 atoms): 1,181 s on 8 vCPUs (AMD EPYC).", "ωB97X-D3(BJ) saddle search and vibrations, and single points in four functionals, in PySCF, 2 runs (20 atoms): 2,967 to 5,818 s each on 8 vCPUs (AMD EPYC).", "CCSD(T) in a triple-zeta basis, and MP2 in that and a quadruple-zeta one, in PySCF, 3 runs (14 to 20 atoms): 85 to 9,643 s each on 32 vCPUs (AMD EPYC).", "ωB97X-D3(BJ) relaxation of a complex, its vibrations, and single points in four functionals, in PySCF (20 atoms): 2,651 s on 8 vCPUs (AMD EPYC).", "CCSD(T) in a triple-zeta basis, and MP2 in that and a quadruple-zeta one, in PySCF (6 atoms): 22 s on 4 vCPUs (AMD EPYC)."]}